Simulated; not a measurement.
{"material": "I4/mmm MoSi₂(001) on I4/mmm Tb₂O₂Te(103)", "family": "metals on semiconductors and insulators", "design": {"substrate": "Tb2O2Te", "film": "MoSi2", "fit": 1}, "method": "One abrupt interface between two stoichiometric slabs in vacuum, at 0 K, with the film strained to the substrate. Indices are on the axes of each space group's standard setting. Each crystal was relaxed beforehand in r²SCAN+rVV10 in VASP. The learned potential PET-MAD ranked its faces and endings, and with D3 chose the arrangement, and but for magnetic metals and some other magnets set the film's thinning and inner displacements and each slab's far face, which DFT holds as they are. r²SCAN+rVV10 in our DFT code (PAW, 480 eV, dipole correction) relaxed up to 6 Å on each side of the interface, and the same atoms of each slab alone, for up to three pairs of endings. The values are those of the pair with the highest work of separation less the cost of its two cuts, which is the potential's less what the bare slabs gain in DFT. Band edges are those of the unstrained bulk crystals in HSE06, plus any spin–orbit shift from r²SCAN in VASP, lined up by the atoms' potentials in each slab's middle, and followed to the interface along any field there.", "check_against_measurements": {"summary": "The barriers were compared with published measurements on 249 pairs, whatever face was measured and with a pair's two barriers related by its measured gap, and were 0.45 eV off for electrons and 0.53 for holes (root mean square), with the largest misses on wide gaps. Their differences between two substrates under one metal beat predicting none, though for electrons only narrowly without the gaps of over 5 eV, but those between two metals on one substrate didn't: they were 0.44 eV off against 0.38, though 70% of those measured at 0.2 eV or more had the right sign. The works were compared with those of 62 pairs, mostly from liquid drops on ceramics or glass and then raised by 28% (the median by which the solid metals' calculated surface energies exceed their liquids' measured surface tensions), and were 0.76 J/m² too high on average, most of all on nitrides, SiC and diamond, and their differences were worse than predicting none (1.04 against 0.54 J/m²). The dipole is unchecked. Where two metals' barriers were calculated to differ by 0.65 eV or more, the measured difference was typically a third of that, so a ranking of metals is the calculation's, and may not hold in real contacts. The 25 electron barriers that were calculated at 0.6 eV or less, with 1.5 eV or more for holes, were 0.5 eV too low on average. About a fifth of the library was added after this comparison: most of its magnets, ordered alloys and semimetals, every crystal of over 24 atoms, and those with Pr, Nd or a noble gas. Eleven electron barriers with those metals, seven of them Cr's, were then 0.77 eV off, or 0.43 without Cr on BN, which was 2.2 eV too low. Three more were stopped unfinished.", "properties": {"electron barrier": {"bar": "missed, with an error in a change of substrate of 0.63 eV, against a bar of 0.40 and 1.31 for predicting no change", "least_change_taken_as_resolved": "0.65 eV"}, "hole barrier": {"bar": "missed, with an error in a change of substrate of 0.80 eV, against a bar of 0.40 and 1.71 for predicting no change", "least_change_taken_as_resolved": "0.8 eV"}}, "failed": {"a barrier's change between two metals on one substrate": "an error of 0.44 eV, against a bar of 0.40 and 0.38 for predicting no change", "work of separation": "an error in a change of 1.04 J/m², against a bar of 0.45 and 0.54 for predicting no change"}}, "known_limit": "Against measurements of liquid metals on crystals with a gap, this method's works of separation did worse than predicting no change. They are those of ideal, clean faces, and can be many times the measured ones, above all on diamond, SiC and nitrides. Where our DFT code holds a lanthanide's 4f shell in the core, it uses pslibrary's PAW files with an added f projector. That projector was set by agreement with VASP, so a repeat in VASP isn't wholly independent.", "warnings": ["The 4f electrons of Tb are held in the core, as for a trivalent atom, by pslibrary's PAW files with an added f projector that was set by agreement with VASP.", "Nothing tests how far the two crystals would react in time, or whether this interface could be grown. Other faces, endings or oxygen contents can give very different values."], "substrate": {"formula": "Tb2O2Te", "space_group": "I4/mmm", "lattice_lengths_A": [3.917, 3.917, 12.436], "face": "(103)", "cells_in_the_ending": 1, "outer_planes_before_relaxing": "O, Tb₂Te at 0.7 Å, O at 1.4 Å, O at 2.8 Å", "on_the_relaxed_bare_face": "each element's outermost atom lies at a depth of 0.0 Å for O, 0.7 Å for Te and 0.7 Å for Tb", "hse06_gap_eV": 1.76, "r2scan_rvv10_gap_without_spin_orbit_coupling_eV": 1.54, "spin_orbit_coupling_included": true, "bare_ionisation_energy_eV": 4.53, "bare_electron_affinity_eV": 2.76}, "film": {"formula": "MoSi2", "space_group": "I4/mmm", "lattice_lengths_A": [3.198, 3.198, 7.817], "face": "(001)", "cells_in_the_ending": 1, "outer_planes_before_relaxing": "Si, Mo at 1.3 Å, Si at 2.6 Å", "on_the_relaxed_bare_face": "each element's outermost atom lies at a depth of 0.0 Å for Si and 1.2 Å for Mo", "note": "The lattice lengths are the unstrained crystal's, and the bare levels the strained film's.", "bare_work_function_eV": 4.62}, "fit": "10 cells of MoSi₂(001) on 3 of Tb₂O₂Te(103), with [1-10] along [3-1-1], in 100.5 Å² and 210 atoms; the film is strained by +2.1% and −3.7% in the plane and +0.8% along its normal", "values": {"electron_barrier_eV": 0.58, "hole_barrier_eV": 1.18, "work_of_separation_J_per_m2": 1.46, "shortest_distance_across_A": 1.73, "interface_dipole_eV": 1.28}, "standard_errors": {}, "definitions": {"electron_barrier_eV": "The substrate's conduction edge less the Fermi level.", "hole_barrier_eV": "The Fermi level less the substrate's valence edge.", "work_of_separation_J_per_m2": "The energy to part the interface into two relaxed slabs, with the film still strained.", "shortest_distance_across_A": "The shortest distance between an atom of the substrate and one of the film.", "interface_dipole_eV": "How far joining raises the film's levels against the substrate's, from where a common vacuum level puts them."}, "search": ["the learned potential PET-MAD, with D3's dispersion, relaxed 32 placings, and has a work of separation of 1.36 J/m² for this one", "Tb₂O₂Te ends, before relaxing and in one cell of its face, in O, Tb₂Te at 0.7 Å, O at 1.4 Å, O at 2.8 Å", "MoSi₂ ends, before relaxing and in one cell of its face, in Si, Mo at 1.3 Å, Si at 2.6 Å", "the potential has no spin, and was given Y in place of Tb"], "other_endings": [], "bonding": "shortest distance across 1.73 Å (Si–O, the film's atom first); contacts within 1.17 times their covalent radii and 0.7 Å of both atoms' shortest: Si–O 3.0 per nm² at 1.73–1.74 Å, Si–Te 1.0 per nm² at 2.81 Å, Si–Tb 9.0 per nm² at 2.88–3.57 Å, Mo–Tb 1.0 per nm² at 3.73 Å", "structure": {"cell_A": [[1.959, 8.555, 0.0], [-11.751, 0.0, 0.0], [0.0, 0.0, 48.0]], "symbols": "O Tb Te Tb O O Tb Te Tb O O Tb Te Tb O O Tb Te Tb O O Tb Te Tb O O Tb Te Tb O O Tb Te Tb O O Tb Te Tb O O Tb Te Tb O O Tb Te Tb O O Tb Te Tb O O Tb Te Tb O O Tb Te Tb O O Tb Te Tb O O Tb Te Tb O O Tb Te Tb O O Tb Te Tb O O Tb Te Tb O O Tb Te Tb O O Tb Te Tb O O Tb Te Tb O O Tb Te Tb O O Tb Te Tb O O Tb Te Tb O Si Mo Si Si Mo Si Si Mo Si Si Mo Si Si Mo Si Si Mo Si Si Mo Si Si Mo Si Si Mo Si Si Mo Si Si Mo Si Si Mo Si Si Mo Si Si Mo Si Si Mo Si Si Mo Si Si Mo Si Si Mo Si Si Mo Si Si Mo Si Si Mo Si Si Mo Si Si Mo Si Si Mo Si Si Mo Si Si Mo Si Si Mo Si Si Mo Si Si Mo Si Si Mo Si", "substrate_atoms": 120, "positions_from_the_learned_potential_A": [[-5.87, 6.6, 7.32], [-5.88, 4.49, 8.09], [-7.84, 1.76, 7.97], [-7.84, 7.38, 8.04], [-7.83, 5.3, 8.75], [-5.88, 4.02, 10.21], [-5.88, 1.84, 10.76], [-5.87, 7.6, 10.8], [-7.84, 4.77, 10.95], [-7.83, 2.64, 11.55], [-5.88, 1.29, 12.94], [-7.83, 7.7, 13.61], [-5.88, 4.9, 13.65], [-7.83, 2.09, 13.7], [-5.88, 8.5, 14.37], [-7.83, 7.16, 15.79], [-7.83, 5.01, 16.46], [-5.88, 2.21, 16.5], [-5.88, 7.95, 16.54], [-5.88, 5.81, 17.21], [-7.83, 4.47, 18.64], [-7.83, 2.32, 19.31], [-7.83, 8.07, 19.35], [-5.88, 5.26, 19.39], [-5.88, 3.12, 20.06], [-7.83, 1.78, 21.48], [-5.88, 8.19, 22.15], [-7.83, 5.38, 22.2], [-5.88, 2.57, 22.24], [-5.88, 0.43, 22.91], [-5.87, 7.64, 24.32], [-5.86, 5.51, 24.97], [-7.73, 2.73, 25.06], [-7.85, 8.43, 25.04], [-7.82, 6.3, 25.68], [-5.87, 4.99, 27.18], [-5.93, 2.9, 27.87], [-8.07, 0.2, 27.76], [-7.8, 6.0, 27.86], [-7.94, 3.9, 28.67], [-1.96, 6.6, 7.32], [-1.96, 4.49, 8.09], [-3.92, 1.76, 7.97], [-3.92, 7.38, 8.04], [-3.92, 5.3, 8.75], [-1.96, 4.02, 10.21], [-1.96, 1.84, 10.76], [-1.96, 7.6, 10.8], [-3.92, 4.77, 10.95], [-3.92, 2.64, 11.55], [-1.96, 1.29, 12.94], [-3.92, 7.7, 13.61], [-1.96, 4.9, 13.65], [-3.92, 2.09, 13.7], [-1.96, 8.5, 14.37], [-3.92, 7.16, 15.79], [-3.92, 5.01, 16.46], [-1.96, 2.21, 16.5], [-1.96, 7.95, 16.54], [-1.96, 5.81, 17.21], [-3.92, 4.47, 18.64], [-3.92, 2.32, 19.31], [-3.92, 8.07, 19.35], [-1.96, 5.26, 19.39], [-1.96, 3.12, 20.06], [-3.92, 1.78, 21.48], [-1.96, 8.19, 22.15], [-3.92, 5.38, 22.2], [-1.96, 2.57, 22.24], [-1.96, 0.43, 22.91], [-1.97, 7.62, 24.32], [-1.96, 5.47, 24.98], [-3.85, 2.64, 25.16], [-3.91, 8.41, 25.06], [-3.91, 6.27, 25.74], [-1.9, 4.85, 27.18], [-1.87, 2.75, 27.93], [-2.24, 8.52, 27.87], [-3.87, 5.76, 27.91], [-3.89, 3.56, 28.7], [-9.79, 6.6, 7.32], [-9.79, 4.49, 8.09], [-0.01, 1.76, 7.97], [-0.0, 7.38, 8.04], [-0.0, 5.3, 8.75], [-9.79, 4.02, 10.21], [-9.79, 1.84, 10.76], [-9.79, 7.6, 10.8], [-0.0, 4.77, 10.95], [-0.0, 2.64, 11.55], [-9.79, 1.29, 12.94], [-0.0, 7.7, 13.61], [-9.79, 4.9, 13.65], [0.0, 2.09, 13.7], [-9.79, 8.5, 14.37], [0.0, 7.16, 15.79], [-0.0, 5.01, 16.46], [-9.79, 2.21, 16.5], [-9.79, 7.95, 16.54], [-9.79, 5.81, 17.21], [0.0, 4.47, 18.64], [-0.0, 2.32, 19.31], [0.0, 8.07, 19.35], [-9.79, 5.26, 19.39], [-9.79, 3.12, 20.06], [0.0, 1.78, 21.48], [-9.79, 8.19, 22.15], [0.0, 5.38, 22.2], [-9.79, 2.57, 22.24], [-9.79, 0.43, 22.91], [-9.8, 7.63, 24.29], [-9.8, 5.53, 24.94], [0.08, 2.68, 25.08], [-0.01, 8.41, 25.05], [-0.03, 6.27, 25.69], [-9.78, 4.99, 27.13], [-9.66, 2.87, 27.6], [1.78, 8.46, 27.72], [0.04, 5.8, 27.87], [0.25, 3.18, 28.67], [-1.1, 5.3, 40.68], [-10.61, 4.87, 39.41], [-1.11, 5.3, 38.16], [-3.36, 5.73, 36.85], [-1.11, 5.3, 35.57], [-10.6, 4.88, 34.26], [-1.09, 5.31, 32.96], [-10.59, 4.9, 31.68], [-1.24, 5.3, 30.41], [-2.87, 7.86, 40.68], [-0.62, 7.44, 39.41], [-2.87, 7.86, 38.16], [-5.12, 8.29, 36.85], [-2.87, 7.87, 35.57], [-0.61, 7.44, 34.27], [-2.86, 7.87, 33.0], [-0.6, 7.45, 31.69], [-2.85, 7.92, 30.47], [-2.08, 1.02, 40.68], [-11.58, 0.59, 39.41], [-2.08, 1.02, 38.16], [-4.34, 1.45, 36.85], [-2.09, 1.02, 35.57], [-11.59, 0.61, 34.26], [-2.07, 1.02, 32.96], [-11.57, 0.63, 31.72], [-2.12, 1.04, 30.41], [-3.85, 3.59, 40.68], [-1.6, 3.16, 39.41], [-3.85, 3.59, 38.16], [-6.1, 4.02, 36.85], [-3.85, 3.59, 35.57], [-1.6, 3.16, 34.28], [-3.85, 3.61, 33.01], [-1.63, 3.18, 31.72], [-3.87, 3.57, 30.44], [-5.61, 6.15, 40.68], [-3.36, 5.73, 39.41], [-5.61, 6.15, 38.16], [-7.86, 6.58, 36.85], [-5.61, 6.16, 35.57], [-3.36, 5.73, 34.28], [-5.62, 6.14, 32.96], [-3.38, 5.74, 31.69], [-5.63, 6.15, 30.34], [-9.33, 0.16, 40.68], [-5.12, 8.29, 39.41], [-9.33, 0.17, 38.16], [-11.59, 0.6, 36.85], [-9.33, 0.17, 35.57], [-5.13, 8.29, 34.28], [-9.34, 0.13, 32.96], [-5.1, 8.28, 31.75], [-9.23, 0.12, 30.4], [-6.59, 1.87, 40.68], [-4.34, 1.45, 39.41], [-6.59, 1.88, 38.16], [-8.84, 2.31, 36.85], [-6.59, 1.88, 35.57], [-4.34, 1.46, 34.29], [-6.6, 1.87, 32.98], [-4.34, 1.47, 31.77], [-6.58, 1.81, 30.44], [-8.35, 4.44, 40.68], [-6.1, 4.02, 39.41], [-8.35, 4.44, 38.16], [-10.61, 4.87, 36.85], [-8.35, 4.45, 35.57], [-6.11, 4.01, 34.28], [-8.37, 4.44, 32.95], [-6.08, 3.99, 31.74], [-8.2, 4.22, 30.37], [-10.11, 7.01, 40.68], [-7.86, 6.58, 39.41], [-10.12, 7.01, 38.16], [-0.62, 7.44, 36.85], [-10.12, 7.01, 35.57], [-7.86, 6.57, 34.27], [-10.1, 7.03, 32.96], [-7.86, 6.54, 31.59], [-10.12, 7.07, 30.43], [-11.09, 2.73, 40.68], [-8.84, 2.3, 39.41], [-11.09, 2.73, 38.16], [-1.6, 3.16, 36.85], [-11.1, 2.73, 35.57], [-8.85, 2.3, 34.27], [-11.09, 2.76, 32.97], [-8.88, 2.26, 31.68], [0.5, 2.87, 30.37]], "relaxed_positions_A": [[-5.87, 6.6, 7.32], [-5.88, 4.49, 8.09], [-7.84, 1.76, 7.97], [-7.84, 7.38, 8.04], [-7.83, 5.3, 8.75], [-5.88, 4.02, 10.21], [-5.88, 1.84, 10.76], [-5.87, 7.6, 10.8], [-7.84, 4.77, 10.95], [-7.83, 2.64, 11.55], [-5.88, 1.29, 12.94], [-7.83, 7.7, 13.61], [-5.88, 4.9, 13.65], [-7.83, 2.09, 13.7], [-5.88, 8.5, 14.37], [-7.83, 7.16, 15.79], [-7.83, 5.01, 16.46], [-5.88, 2.21, 16.5], [-5.88, 7.95, 16.54], [-5.88, 5.81, 17.21], [-7.83, 4.47, 18.64], [-7.83, 2.32, 19.31], [-7.83, 8.07, 19.35], [-5.88, 5.26, 19.39], [-5.88, 3.12, 20.06], [-7.83, 1.78, 21.48], [-5.88, 8.19, 22.15], [-7.83, 5.38, 22.2], [-5.88, 2.57, 22.24], [-5.88, 0.43, 22.91], [-5.86, 7.64, 24.32], [-5.85, 5.5, 25.0], [-7.72, 2.74, 25.04], [-7.84, 8.43, 25.07], [-7.82, 6.31, 25.71], [-5.86, 4.98, 27.18], [-5.95, 2.87, 27.88], [-7.96, 0.16, 27.75], [-7.77, 6.03, 27.93], [-7.93, 3.92, 28.73], [-1.96, 6.6, 7.32], [-1.96, 4.49, 8.09], [-3.92, 1.76, 7.97], [-3.92, 7.38, 8.04], [-3.92, 5.3, 8.75], [-1.96, 4.02, 10.21], [-1.96, 1.84, 10.76], [-1.96, 7.6, 10.8], [-3.92, 4.77, 10.95], [-3.92, 2.64, 11.55], [-1.96, 1.29, 12.94], [-3.92, 7.7, 13.61], [-1.96, 4.9, 13.65], [-3.92, 2.09, 13.7], [-1.96, 8.5, 14.37], [-3.92, 7.16, 15.79], [-3.92, 5.01, 16.46], [-1.96, 2.21, 16.5], [-1.96, 7.95, 16.54], [-1.96, 5.81, 17.21], [-3.92, 4.47, 18.64], [-3.92, 2.32, 19.31], [-3.92, 8.07, 19.35], [-1.96, 5.26, 19.39], [-1.96, 3.12, 20.06], [-3.92, 1.78, 21.48], [-1.96, 8.19, 22.15], [-3.92, 5.38, 22.2], [-1.96, 2.57, 22.24], [-1.96, 0.43, 22.91], [-1.96, 7.62, 24.32], [-1.95, 5.47, 25.04], [-3.83, 2.65, 25.16], [-3.9, 8.42, 25.09], [-3.9, 6.28, 25.77], [-1.91, 4.85, 27.21], [-1.89, 2.73, 27.99], [-2.15, 8.57, 27.88], [-3.88, 5.79, 27.98], [-3.91, 3.55, 28.76], [-9.79, 6.6, 7.32], [-9.79, 4.49, 8.09], [-0.01, 1.76, 7.97], [-0.0, 7.38, 8.04], [-0.0, 5.3, 8.75], [-9.79, 4.02, 10.21], [-9.79, 1.84, 10.76], [-9.79, 7.6, 10.8], [-0.0, 4.77, 10.95], [-0.0, 2.64, 11.55], [-9.79, 1.29, 12.94], [0.0, 7.7, 13.61], [-9.79, 4.9, 13.65], [0.0, 2.09, 13.7], [-9.79, 8.5, 14.37], [0.0, 7.16, 15.79], [0.0, 5.01, 16.46], [-9.79, 2.21, 16.5], [-9.79, 7.95, 16.54], [-9.79, 5.81, 17.21], [0.0, 4.47, 18.64], [0.0, 2.32, 19.31], [0.0, 8.07, 19.35], [-9.79, 5.26, 19.39], [-9.79, 3.12, 20.06], [0.0, 1.78, 21.48], [-9.79, 8.19, 22.15], [0.0, 5.38, 22.2], [-9.79, 2.57, 22.24], [-9.79, 0.43, 22.91], [-9.8, 7.63, 24.3], [-9.79, 5.51, 25.01], [0.1, 2.69, 25.09], [-0.0, 8.42, 25.09], [-0.01, 6.28, 25.75], [-9.78, 4.97, 27.19], [-9.64, 2.82, 27.71], [1.85, 8.53, 27.76], [0.05, 5.8, 27.96], [0.25, 3.23, 28.76], [-1.14, 5.26, 40.78], [-10.64, 4.83, 39.52], [-1.14, 5.26, 38.27], [-3.39, 5.69, 36.96], [-1.14, 5.26, 35.68], [-10.65, 4.84, 34.35], [-1.13, 5.27, 33.02], [-10.64, 4.87, 31.79], [-1.37, 5.29, 30.43], [-2.9, 7.83, 40.78], [-0.65, 7.4, 39.52], [-2.9, 7.83, 38.27], [-5.16, 8.26, 36.96], [-2.9, 7.83, 35.68], [-0.64, 7.4, 34.36], [-2.87, 7.83, 33.08], [-0.62, 7.4, 31.76], [-2.83, 7.87, 30.51], [-2.12, 0.98, 40.78], [-11.62, 0.56, 39.52], [-2.12, 0.98, 38.27], [-4.37, 1.41, 36.96], [-2.12, 0.99, 35.68], [-11.62, 0.56, 34.34], [-2.1, 0.99, 33.02], [-11.59, 0.57, 31.79], [-2.11, 0.99, 30.44], [-3.88, 3.55, 40.78], [-1.63, 3.12, 39.52], [-3.88, 3.55, 38.27], [-6.14, 3.98, 36.96], [-3.88, 3.55, 35.68], [-1.63, 3.13, 34.36], [-3.87, 3.57, 33.09], [-1.65, 3.15, 31.77], [-3.91, 3.58, 30.49], [-5.64, 6.11, 40.78], [-3.39, 5.69, 39.52], [-5.65, 6.12, 38.27], [-7.9, 6.55, 36.96], [-5.65, 6.12, 35.68], [-3.39, 5.7, 34.37], [-5.66, 6.11, 33.02], [-3.43, 5.73, 31.76], [-5.69, 6.05, 30.37], [-9.37, 0.13, 40.78], [-5.16, 8.25, 39.52], [-9.37, 0.13, 38.27], [-11.62, 0.56, 36.96], [-9.37, 0.13, 35.68], [-5.15, 8.25, 34.36], [-9.35, 0.1, 33.02], [-5.13, 8.24, 31.81], [-9.22, 0.08, 30.43], [-6.62, 1.84, 40.78], [-4.37, 1.41, 39.52], [-6.62, 1.84, 38.27], [-8.88, 2.27, 36.96], [-6.63, 1.84, 35.68], [-4.37, 1.42, 34.37], [-6.63, 1.82, 33.04], [-4.37, 1.42, 31.85], [-6.62, 1.79, 30.47], [-8.39, 4.4, 40.78], [-6.14, 3.98, 39.52], [-8.39, 4.4, 38.27], [-10.64, 4.83, 36.96], [-8.39, 4.41, 35.68], [-6.14, 3.98, 34.37], [-8.42, 4.41, 33.03], [-6.11, 3.95, 31.84], [-8.14, 4.22, 30.43], [-10.15, 6.97, 40.78], [-7.9, 6.54, 39.52], [-10.15, 6.97, 38.27], [-0.65, 7.4, 36.96], [-10.15, 6.97, 35.68], [-7.9, 6.54, 34.36], [-10.11, 6.99, 33.02], [-7.88, 6.52, 31.63], [-10.13, 6.97, 30.45], [-11.13, 2.69, 40.78], [-8.88, 2.27, 39.52], [-11.13, 2.69, 38.27], [-1.63, 3.12, 36.96], [-11.13, 2.7, 35.68], [-8.88, 2.26, 34.35], [-11.14, 2.71, 33.05], [-8.95, 2.25, 31.68], [0.47, 2.85, 30.45]], "largest_force_eV_per_A": 0.072}, "run_times": ["structure search with the learned potential PET-MAD and D3 (210 atoms): 253 s on 16 vCPUs (AMD EPYC).", "r²SCAN+rVV10 potentials and edges of a bulk crystal in our DFT code (5 atoms): 7 s on 16 vCPUs (AMD EPYC).", "HSE06 band edges of a bulk crystal in our DFT code (5 atoms): 41 s on 16 vCPUs (AMD EPYC).", "r²SCAN+rVV10 relaxation of a slab in our DFT code, 3 runs (90 to 210 atoms): 84 to 798 s each on 16 vCPUs (AMD EPYC).", "r²SCAN+rVV10 single point of a slab in our DFT code (210 atoms): 334 s on 60 vCPUs (Intel Xeon).", "r²SCAN+rVV10 single point of a slab in our DFT code, 2 runs (90 to 120 atoms): 108 to 325 s each on 16 vCPUs (AMD EPYC)."]}